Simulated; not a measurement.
{"formula": "GdSb3O9", "space_group": "P2_1/m", "property": "magnetic ground state among collinear orders", "method": {"name": "r²SCAN", "program": "dft", "known_error": "On compounds whose moments are Gd's in our tests, it told rightly whether a magnet has a net moment or is an antiferromagnet in 74 of 88, and gave a net moment to 14 of the 68 antiferromagnets. Its competing phases and elements may have used any of our builds. Put on one zero, their energies agreed within 0.13 meV per atom in nine of ten, but about one magnetic run in fifty ended in another state."}, "notes": ["The moments are spins alone, and a site's is that within a sphere whose radius is about 0.4 of its atom's shortest bond.", "The values with spin–orbit coupling rest on a further run, with no atom moved and the spins started along c. All the others leave it out.", "The gap in r²SCAN is typically 20 to 30% too narrow, by our tests."], "caution": "Some of these results are doubtful; see the notes after them.", "structure": {"cell": {"a": 5.375, "b": 7.443, "c": 8.075, "beta": 93.67}, "sites": [["Gd", "2e", 0.0333, 0.25, 0.4356], ["Sb", "2a", 0, 0, 0], ["Sb", "4f", 0.471, 0.0051, 0.699], ["O", "2e", 0.112, 0.25, 0.987], ["O", "2e", 0.3435, 0.25, 0.658], ["O", "2e", 0.4153, 0.25, 0.309], ["O", "4f", 0.1469, 0.5586, 0.7806], ["O", "4f", 0.2663, 0.5392, 0.4719], ["O", "4f", 0.3198, 0.5648, 0.114]], "relaxed_in": "r²SCAN", "starting_structure": "a guess, made by putting other elements into another crystal's structure, and relaxing or resizing it with learned potentials"}, "values": {"magnetic_order": "antiferromagnetic", "kind_of_order_is_decided_in_this_method": true, "net_moment_μB_per_formula_unit": 0.0, "site_moments_μB": {"Gd": [6.88, -6.88]}, "with_spin_orbit": {"sizes_of_spin_moments_μB": {"Gd": 6.86}}, "without_it_on_the_same_k_points": {"sizes_of_spin_moments_μB": {"Gd": 6.88}}, "list_of_orders": [{"order": "the ground state's order (spins opposed in all of the Gd–Gd pairs at 3.89 Å, none at 5.37 Å and all at 7.95 Å)", "energy_meV_per_magnetic_atom": -0.5}, {"order": "spins opposed in all of the Gd–Gd pairs at 3.89 Å, none at 5.37 Å and none at 7.95 Å", "energy_meV_per_magnetic_atom": -0.5}, {"order": "spins opposed in all of the Gd–Gd pairs at 3.89 Å, all at 5.37 Å and all at 7.95 Å", "energy_meV_per_magnetic_atom": -0.5}, {"order": "spins opposed in all of the Gd–Gd pairs at 3.89 Å, all at 5.37 Å and none at 7.95 Å", "energy_meV_per_magnetic_atom": -0.5}, {"order": "parallel spins", "energy_meV_per_magnetic_atom": 0}]}, "ground_state": {"method": "r²SCAN", "program": "dft", "energy_above_hull_meV_per_atom": 0}, "notes_on_the_results": {"notes": ["By their coarse meshes of k-points, the list's energies can be several meV off.", "The lowest orders that were compared lie within 1 meV per magnetic atom of each other, so in this method the crystal would order only below about 10 K, if at all, unless other pairs of spins couple more strongly.", "Spins are opposed in all of the Gd–Gd pairs at 3.89 Å and in none at 5.37 Å. The spins form alternating (010) layers, 3.7 Å apart.", "This is the lowest state found from ten collinear starts. The list's distances and energies, per Gd, are from rougher runs with fewer k-points, on the structure relaxed from parallel spins. With the full k-points, and relaxed only where that promised a gain, this state lies 0.5 meV per Gd below parallel spins. Relaxing this order promised next to no gain, so its structure is the one to which the parallel start relaxed. The list leaves out further states, from −0.3 up."]}}